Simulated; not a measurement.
{"formula": "FrAgCl2", "space_group": "Cmcm", "property": "band gap", "method": {"name": "HSE06, without phonons or spin–orbit coupling, but for the values that name the coupling", "program": "dft", "known_error": "In our tests on 80 compounds of Cu or Ag, HSE06 missed the measured gap by 0.35 eV on average, and was usually too narrow."}, "notes": ["The change that spin–orbit coupling makes to the gap is from HSE06 made self-consistent with it.", "Coordinates of k are in the reciprocal axes of the conventional cell.", "The remaining notes are on the crystal's structure and ground state.", "Nearly all the compounds of Fr from which the hull is built are copies of like elements' compounds, so a missing competing phase is likelier than usual."], "values": {"band_gap_eV": 3.68, "gap_type": "indirect", "valence_top_at": "zone-boundary point k = (0.5, 0.5, 0.5)", "conduction_bottom_at": "Γ", "least_direct_gap_eV": 4.02, "least_direct_gap_at": "Γ", "band_gap_with_spin_orbit_eV": 3.66, "least_direct_gap_with_spin_orbit_eV": 3.96}, "structure": {"cell": {"a": 4.508, "b": 19.04, "c": 5.575}, "sites": [["Fr", "4c", 0, 0.0878, 0.25], ["Ag", "4c", 0, 0.3007, 0.25], ["Cl", "4c", 0, 0.4327, 0.25], ["Cl", "4c", 0, 0.7315, 0.25]], "relaxed_in": "r²SCAN+rVV10", "starting_structure": "a guess, made by putting other elements into another crystal's structure, with its cell estimated from like compounds, by learned potentials and a fit to DFT's volumes"}, "ground_state": {"method": "r²SCAN+rVV10", "program": "dft", "energy_above_hull_meV_per_atom": 0, "band_gap_eV": 2.75, "band_gap_with_spin_orbit_eV": 2.73, "magnetic_order": "none"}, "run_times": {"this_property": ["HSE06 single point with band energies, 2 runs (8 atoms): 7 s (36 k-points, bands at 2 k-points) and 10 s (40 k-points, bands at 1 k-point) on 16 vCPUs (AMD EPYC).", "HSE06+SOC single point with band energies (8 atoms, 36 k-points, bands at 2 k-points): 10 min on 32 vCPUs (Intel Xeon).", "Together these used 5.6 vCPU-hours."]}}